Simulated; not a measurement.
{"formula": "Ba2SiO4", "space_group": "Pnma", "property": "orbital make-up of the electronic states", "method": {"name": "r²SCAN, with Löwdin's projections of the states", "program": "our DFT code", "known_error": "In our tests on 61 crystals, our DFT code and VASP agreed within 0.05 eV on a centre and 1 point on a share nine times in ten, but another choice of orbitals often changes a share by 10 to 60% of itself, and typically moves a centre by 0.1 eV, or by 0.3 for an early metal's d and 0.7 for a metal's p."}, "notes": ["Our DFT code projects the states on free atoms' orbitals, made orthogonal by Löwdin's method, and our own script averages over energy, so counts and shares are approximate.", "A shell's centre is the mean energy of the middle 80% of its filled states, over all its element's atoms, and its marks are the means around their 10% and 90% points. Its count includes its share of the bonds, so a formally empty shell has one too.", "What a shell has below the lowest energy that is counted, as in the 2s bands of N, O and F, is left out, so its count can be short.", "Energies are from the valence-band top, and states are counted down to −12 eV, or −17 for Ba 5p. A shell may have gaps between its marks, so its centre is a mean and needn't be a level. Weight in a distant band can pull a mark far out, and the centre too.", "The shares of the highest filled and the lowest empty state are means over any states that are degenerate with them. Those within 0.3 eV can differ, since a flatter band nearby can outweigh that state.", "The rest of the states lies in shells that aren't named, such as most elements' outer s, or in no orbital, as between the atoms. Most metals' empty p shells aren't projected on, so their neighbours' counts and shares take in part of that weight.", "The empty d shell of Ba is projected on for the shares, and not for the counts.", "The d shell of Ba is wide enough to take in part of the neighbours' states, so its weight in the filled states can be too high.", "These states are calculated without spin–orbit coupling, which would split Ba 5p.", "The remaining notes are on the crystal's structure and ground state.", "The gap in r²SCAN is typically 20 to 30% too narrow, by our tests."], "structure": {"cell": {"a": 7.521, "b": 5.802, "c": 10.257}, "sites": [["Ba", "4c", 0.0086, 0.25, 0.1943], ["Ba", "4c", 0.339, 0.25, 0.9155], ["Si", "4c", 0.272, 0.25, 0.5794], ["O", "4c", 0.1941, 0.25, 0.4291], ["O", "4c", 0.4885, 0.25, 0.584], ["O", "8d", 0.1928, 0.0189, 0.6498]], "relaxed_in": "r²SCAN", "starting_structure": "a guess, made by putting other elements into another crystal's structure, and relaxing or resizing it with learned potentials"}, "values": {"filled_shells": {"Ba 5p": {"electrons_per_atom": 5.9, "centre_eV": -10.44, "lower_mark_eV": -11.0, "upper_mark_eV": -9.1}, "Si 3p": {"electrons_per_atom": 0.9, "centre_eV": -3.19, "lower_mark_eV": -5.3, "upper_mark_eV": -2.1}, "O 2p": {"electrons_per_atom": 5.3, "centre_eV": -1.68, "lower_mark_eV": -4.0, "upper_mark_eV": -0.3}}, "shares_within_0.3_eV_of_the_valence_band_top_percent": {"O 2p": 94, "Ba 5d": 3, "the rest": 2}, "shares_within_0.3_eV_of_the_conduction_band_bottom_percent": {"Ba 5d": 86, "O 2p": 4, "Si 3p": 1, "the rest": 10}, "shares_of_the_highest_filled_state_percent": {"O 2p": 97, "Ba 5d": 1, "the rest": 2}, "shares_of_the_lowest_empty_state_percent": {"Ba 5d": 90, "O 2p": 2, "Si 3p": 1, "the rest": 7}}, "ground_state": {"method": "r²SCAN", "program": "our DFT code", "energy_above_hull_meV_per_atom": 0, "magnetic_order": "none"}, "notes_on_the_results": {"notes": ["The highest energy at which Ba 5p holds most of the states is −9.77 eV, and the next band begins 4.60 eV above that.", "The remaining notes are on the crystal's structure and ground state.", "The crystal's relaxation began in space group P2_1/c with 28 atoms in the primitive cell, and ended within 0.03 Å of the higher symmetry of space group Pnma."]}, "run_times": {"this_property": ["Our DFT code, r²SCAN single point with density of states, 2 runs (28 atoms, 60 k-points, 480-point k-mesh for the density of states): 57 to 58 s each on 16 vCPUs (AMD EPYC).", "Of these, the runs added for the analysis of the shells (methods run: r²SCAN) used 15 vCPU-minutes.", "Of these, the runs added for the analysis of the band edges (methods run: r²SCAN) used 15 vCPU-minutes.", "A calculation may also rest on runs that weren't added for it."]}}